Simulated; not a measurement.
{"formula": "Cs2CoVSe4", "space_group": "Fddd", "property": "Bader charges", "method": {"name": "r²SCAN+rVV10, with Bader's analysis of the density", "program": "our DFT code", "known_error": "In our tests on over 100 crystals, our DFT code's and VASP's mean charges of an element differed by 0.01 e in the median, and by about 0.3 e at most, in perchlorates, where our DFT code's match a calculation with all the electrons."}, "notes": ["A Bader charge is not an oxidation state: in a salt it's usually smaller, and in an alloy it also counts how the atoms share the space.", "Our own script averages the atoms' charges, and gives any maximum of the density on a bond between two like atoms of a non-metal or metalloid to those atoms.", "The remaining notes are on the crystal's structure and ground state.", "r²SCAN's large moments can open a gap in a chalcogenide or pnictide of Fe, Co or Ni that is really a metal, as FeSe is, though a real gap may also be over twice as wide.", "r²SCAN+rVV10 can choose the wrong magnetic order, or give one to a crystal that really has none."], "caution": "The crystal's structure or ground state is in some doubt; see the notes after the results.", "structure": {"origin_choice": 2, "cell": {"a": 5.646, "b": 14.284, "c": 25.046}, "sites": [["Cs", "16g", 0.125, 0.125, 0.447], ["Co", "8a", 0.125, 0.125, 0.125], ["V", "8b", 0.125, 0.125, 0.625], ["Se", "32h", 0.1174, 0.2825, 0.9276]], "relaxed_in": "r²SCAN+rVV10", "starting_structure": "a guess, made by putting other elements into another crystal's structure, and relaxing or resizing it with learned potentials"}, "values": {"mean_charges_e": {"Cs": 0.81, "Co": 0.59, "V": 1.38, "Se": -0.9}, "mean_basin_volumes_Å3": {"Cs": 38.3, "Co": 14.0, "V": 10.9, "Se": 37.7}}, "ground_state": {"method": "r²SCAN+rVV10", "program": "our DFT code", "energy_above_hull_meV_per_atom": 0, "magnetic_order": "antiferromagnetic", "kind_of_order_is_decided_in_this_method": false}, "notes_on_the_results": {"notes": ["The remaining notes are on the crystal's structure and ground state.", "The magnetic order is undecided, since the lowest states are too close to rank with confidence.", "In its magnetic order, a distortion strains the crystal by up to 1.3% and shifts atoms by up to 0.08 Å, which is averaged out in the structure that is given."]}, "run_times": {"this_property": ["Our DFT code, r²SCAN+rVV10 single point with Bader charges (32 atoms, 60 k-points, spin-polarised): 2.5 min on 16 vCPUs (AMD EPYC)."]}}